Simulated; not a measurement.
{"series": "Thermal ALD from MoOCl4 and N2H4", "what_changes": "the film or its face", "about": "These values are gathered from the members' own records, and the series may have further members that aren't given here. A pair of members is compared in the methods that have both. The methods disagree on it if two put it in opposite orders, each by more than any stated margin, and it's otherwise too close to tell if one is within that margin. Signs are counted likewise. A percentage is null where the mean size is within the margin. Agreement between methods doesn't show that they're right.", "quantities": [{"quantity": "the width of the film's window of self-limited growth up to 400 °C, in K (25 for each temperature in it)", "methods_and_checks": ["Our own mean-field simulations of thermal ALD on one face of the film, every 25 °C from 50 to 650 °C, with rate constants from plane-wave DFT: rev-vdW-DF2's structures and vibrations, and each functional's single points. Doses are 10 Pa of the precursor for 2 s and 100 Pa of each co-reactant for 10 s. optB88-vdW is close kin to rev-vdW-DF2, and RPBE has no dispersion, which can give a molecule a false barrier to landing. The model has only the film's own surface and buries free carbon only where a quantity says so, so it can miss the decomposition that ends a real window. It assumes that by-products never return, so that an uphill cycle can run, that a dose of Si or B limits itself, and that just one layer of a compound film can react in a cycle, and mixes freely. It also assumes that H and a co-reactant's own species don't crowd the precursor's, though in DFT's layers they do. Many windows rest on that, so a note gives rev-vdW-DF2's value with shared crowding where it differs. Each cycle has its own list of steps, whose choice can change a carbon-bearing precursor's growth hundreds of times, and decide whether there is any. A full layer can jam, since a step's products need their whole size in it, which can give a false lack of growth. Growth can be very sensitive to those sizes: making one residue 7% smaller cut one cycle's a hundredfold, and giving fragments that differ only in H their own sizes, in place of one, moved some onsets by over 200 K, in several functionals alike. Growth counts as the film's where it's near its composition, the precursor doesn't go on depositing with its residues, and no one foreign solid stays favoured, with over one atom a nm² of its foreign elements on the face, through all the doses (in unlimited growth, the precursor's) of the last cycle, or of most of the last ones where they swing. One usually is after some dose, so a real film may be impure. Growth doesn't count as self-limited where a longer dose of the precursor, or of a co-reactant with Al or Zn, was found to raise the deposit steeply, to several layers. All four functionals put every checked deposition from a halide, a carbonyl or RuO4 too far uphill, by about half of its enthalpy's mean size, so a lack of growth, or etching, may be false even where they agree. This model missed our pass mark against published processes (70% of each outcome right, and temperatures within 50 K, better than guessing their median and 75% in order). So did an earlier version, whose cases guided its changes. It ran at its own doses, on flat faces, and is fitted to no case, but wasn't built blind to any. Growth counted, self-limited or not, at any temperature that the paper tried, unless one foreign solid stayed favoured. The figures are rev-vdW-DF2's. Its new cases are too few for a pass. Of 6 processes that grew the metal, it grew it in 3, but all of those are just old cases with one more dose. In 6 that grew an oxide or a nitride, it grew no metal, but nothing else either. For 7 precursors, its temperatures of decomposition were a mean 219 K from the published ones (42% of the absolute temperature; +162 K with its sign), or 120 K (23%; +40 K) if their carbon can become graphite, against 85 K for guessing their median. Many of the published ones are only upper bounds, and one is disputed. On the old cases, which are no test of the changes, it grew the metal in 19 of the 24 that did (RPBE in 4, and rev-vdW-DF2 in 2 if every adsorbate crowds every other), and wrongly in 3 of the 11 that didn't. It was off by 78 K (16%; +58 K) in 18 lowest reported temperatures of growth, against 47 K for guessing, and by 267 K (50%; +255 K) in 8 of decomposition, or 126 K (24%; +37 K) with graphite, against 86 K. Temperatures outside 50 to 650 °C count as those ends, and without graphite 9 of the 15 precursors didn't decompose below 650 °C. Most of the processes that grew the metal burn the ligands of Ru, Rh or Ir, and none confirms the model's growth from a chloride, or of a silicide or an aluminide. The model also missed our pass mark on published processes for Co, Cu, Ni, Pt, W and four nitrides, with no silicide or aluminide among them. They were listed beforehand, but the model was then changed after runs on closely related cycles, and a few weren't calculated. In rev-vdW-DF2 it grew the metal in 13 of 15 that did (7 if every adsorbate crowds every other, and 4 in RPBE), though two of those were only a Cu precursor's own decomposition. The count stayed at 13 until more of nitrogen's steps were added, which made it 14, but that came after these results had been seen, so the gain is no test. It grew the metal in just 2 of 12 more that had been set aside as poorer tests. It grew a conducting nitride in 2 of 10 that did, and only from 450 °C. Of 28 that gave an oxide, another nitride or nothing, it wrongly grew the conductor in 11 (4 with that crowding), and nothing in 14. With O₂ or O₃ as the only co-reactant, all 12 processes of Co, Cu, Ni and W really gave oxides, but it gave the metal in 7. It was off by a mean 122 K (23% of the absolute temperature; +89 K with its sign) in 11 lowest reported temperatures of growth, most of all on the nitrides, against 79 K for guessing their median. In 11 temperatures of decomposition, many only bounds and none on Cu or Ni, it was off by 264 K (51%; +264 K), or 135 K (26%; +84 K) with graphite, against 66 K. Those figures count as 650 °C the 2 that didn't grow below that, and the 7 that didn't decompose (1 with graphite)."], "members": [{"member": "Mo(110)", "note": "Near or below the simulated amounts of NH*, N* and O*, DFT's layers rebuild the face or react, so their saturation is unsure, and a real face may go on reacting.", "rev-vdW-DF2": 0.0, "r²SCAN+rVV10": 0.0, "optB88-vdW": 0.0, "RPBE": 0.0}, {"member": "Mo(111)", "note": "Near or below the simulated amounts of N*, DFT's layers rebuild the face or react, so their saturation is unsure, and a real face may go on reacting.", "rev-vdW-DF2": 0.0, "r²SCAN+rVV10": 0.0, "optB88-vdW": 0.0, "RPBE": 0.0}, {"member": "Mo(321)", "note": "In the model all sites are alike, and each fragment and top has the best place that was found, so on this face every site can act as the step's edge, and the terraces have no paths of their own. MoO3 leaves as fast as its vapour pressure in the model allows at 625 °C in rev-vdW-DF2. That rate is an upper bound, and the pressure can be several powers of ten off, so any etching, onset or end of growth there is unsure. Up to 400 °C the film is etched as MoOCl3 in only some functionals (225 to 400 °C in RPBE), so that may be their error. Up to 400 °C the film is etched as MoO2Cl2 in only some functionals (200 °C in RPBE), so that may be their error. Near or below the simulated amounts of N* and O*, DFT's layers rebuild the face or react, so their saturation is unsure, and a real face may go on reacting.", "rev-vdW-DF2": 0.0, "r²SCAN+rVV10": 0.0, "optB88-vdW": 0.0, "RPBE": 0.0}, {"member": "β-Mo₂N(001)", "note": "On a nitride the model has only some of the states through which a real cycle may run, and the metal has to lose its halogens and organic ligands before it joins the film. That can decide the outcome, so a lack of growth may be false. Near or below the simulated amounts of N*, DFT's layers rebuild the face or react, so their saturation is unsure, and a real face may go on reacting.", "rev-vdW-DF2": 0.0, "r²SCAN+rVV10": 0.0, "optB88-vdW": 0.0, "RPBE": 0.0}], "agreement": {"margin": 25.0, "all methods but RPBE": {"on_each_member's_sign": {"agree": 0, "disagree": 0, "too_close_to_tell": 4}, "on_each_pair's_order": {"agree": 0, "disagree": 0, "too_close_to_tell": 6}}, "all methods": {"on_each_member's_sign": {"agree": 0, "disagree": 0, "too_close_to_tell": 4}, "on_each_pair's_order": {"agree": 0, "disagree": 0, "too_close_to_tell": 6}}, "r²SCAN+rVV10 against rev-vdW-DF2": {"on_each_member's_sign": {"agree": 0, "disagree": 0, "too_close_to_tell": 4}, "on_each_pair's_order": {"agree": 0, "disagree": 0, "too_close_to_tell": 6}, "mean_difference": 0.0, "mean_absolute_difference_as_percent_of_the_mean_size": null, "mean_absolute_difference_in_changes_between_members_as_percent_of_their_mean_size": null}, "optB88-vdW against rev-vdW-DF2": {"on_each_member's_sign": {"agree": 0, "disagree": 0, "too_close_to_tell": 4}, "on_each_pair's_order": {"agree": 0, "disagree": 0, "too_close_to_tell": 6}, "mean_difference": 0.0, "mean_absolute_difference_as_percent_of_the_mean_size": null, "mean_absolute_difference_in_changes_between_members_as_percent_of_their_mean_size": null}, "RPBE against rev-vdW-DF2": {"on_each_member's_sign": {"agree": 0, "disagree": 0, "too_close_to_tell": 4}, "on_each_pair's_order": {"agree": 0, "disagree": 0, "too_close_to_tell": 6}, "mean_difference": 0.0, "mean_absolute_difference_as_percent_of_the_mean_size": null, "mean_absolute_difference_in_changes_between_members_as_percent_of_their_mean_size": null}}}]}